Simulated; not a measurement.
{"material": "R-3m Bi(01-12) on P4₂/mcm AgTaF₆(102)", "family": "metals on semiconductors and insulators", "design": {"substrate": "AgTaF6", "film": "Bi", "fit": 1}, "method": "One abrupt interface between two stoichiometric slabs in vacuum, at 0 K, with the film strained to the substrate. Indices are on the axes of each space group's standard setting. Each crystal was relaxed beforehand in r²SCAN+rVV10 in VASP. The learned potential PET-MAD ranked its faces and endings, and with D3 chose the arrangement, and but for magnetic metals and some other magnets set the film's thinning and inner displacements and each slab's far face, which DFT holds as they are. r²SCAN+rVV10 in our DFT code (PAW, 480 eV, dipole correction) relaxed up to 6 Å on each side of the interface, and the same atoms of each slab alone, for up to three pairs of endings. The values are those of the pair with the highest work of separation less the cost of its two cuts, which is the potential's less what the bare slabs gain in DFT. Band edges are those of the unstrained bulk crystals in HSE06, plus any spin–orbit shift from r²SCAN in VASP, lined up by the atoms' potentials in each slab's middle, and followed to the interface along any field there.", "check_against_measurements": {"summary": "The barriers were compared with published measurements on 249 pairs, whatever face was measured and with a pair's two barriers related by its measured gap, and were 0.45 eV off for electrons and 0.53 for holes (root mean square), with the largest misses on wide gaps. Their differences between two substrates under one metal beat predicting none, though for electrons only narrowly without the gaps of over 5 eV, but those between two metals on one substrate didn't: they were 0.44 eV off against 0.38, though 70% of those measured at 0.2 eV or more had the right sign. The works were compared with those of 62 pairs, mostly from liquid drops on ceramics or glass and then raised by 28% (the median by which the solid metals' calculated surface energies exceed their liquids' measured surface tensions), and were 0.76 J/m² too high on average, most of all on nitrides, SiC and diamond, and their differences were worse than predicting none (1.04 against 0.54 J/m²). The dipole is unchecked. Where two metals' barriers were calculated to differ by 0.65 eV or more, the measured difference was typically a third of that, so a ranking of metals is the calculation's, and may not hold in real contacts. The 25 electron barriers that were calculated at 0.6 eV or less, with 1.5 eV or more for holes, were 0.5 eV too low on average. About a fifth of the library was added after this comparison: most of its magnets, ordered alloys and semimetals, every crystal of over 24 atoms, and those with Pr, Nd or a noble gas. Eleven electron barriers with those metals, seven of them Cr's, were then 0.77 eV off, or 0.43 without Cr on BN, which was 2.2 eV too low. Three more were stopped unfinished.", "properties": {"electron barrier": {"bar": "missed, with an error in a change of substrate of 0.63 eV, against a bar of 0.40 and 1.31 for predicting no change", "least_change_taken_as_resolved": "0.65 eV"}, "hole barrier": {"bar": "missed, with an error in a change of substrate of 0.80 eV, against a bar of 0.40 and 1.71 for predicting no change", "least_change_taken_as_resolved": "0.8 eV"}}, "failed": {"a barrier's change between two metals on one substrate": "an error of 0.44 eV, against a bar of 0.40 and 0.38 for predicting no change", "work of separation": "an error in a change of 1.04 J/m², against a bar of 0.45 and 0.54 for predicting no change"}}, "known_limit": "Against measurements of liquid metals on crystals with a gap, this method's works of separation did worse than predicting no change. They are those of ideal, clean faces, and can be many times the measured ones, above all on diamond, SiC and nitrides.", "warnings": ["So thin a slab of Bi(01-12) tends to pair its four planes into two bilayers, and then lacks the bulk's interior.", "Nothing tests how far the two crystals would react in time, or whether this interface could be grown. Other faces, endings or oxygen contents can give very different values."], "caution": "Some of these results are doubtful; see the notes after them.", "substrate": {"formula": "AgTaF6", "space_group": "P4_2/mcm", "lattice_lengths_A": [4.951, 4.951, 9.277], "face": "(102)", "cells_in_the_ending": 1, "outer_planes_before_relaxing": "F₂, F₂ at 0.7 Å, F₂ at 1.3 Å, Ag₂Ta₂ at 1.6 Å (the cut goes through a plane of F₄, and leaves it partly filled, with F₂)", "on_the_relaxed_bare_face": "each element's outermost atom lies at a depth of 0.0 Å for F, 1.6 Å for Ta and 1.9 Å for Ag", "hse06_gap_eV": 5.2, "r2scan_rvv10_gap_without_spin_orbit_coupling_eV": 3.81, "spin_orbit_coupling_included": true, "bare_ionisation_energy_eV": 8.56, "bare_electron_affinity_eV": 3.36}, "film": {"formula": "Bi", "space_group": "R-3m", "lattice_lengths_A": [4.524, 4.524, 12.052], "face": "(01-12)", "cells_in_the_ending": 1, "outer_planes_before_relaxing": "Bi₂, Bi₂ at 3.4 Å", "note": "The lattice lengths are the unstrained crystal's, and the bare levels the strained film's.", "bare_work_function_eV": 4.03}, "fit": "3 cells of Bi(01-12) on 1 of AgTaF₆(102), with [01-1-1] along [010], in 67.2 Å² and 120 atoms; the film is strained by +3.3% and +0.0% in the plane and −0.6% along its normal", "values": {"electron_barrier_eV": 3.28, "hole_barrier_eV": 1.91, "work_of_separation_J_per_m2": 0.35, "shortest_distance_across_A": 2.91, "interface_dipole_eV": -2.62}, "standard_errors": {"electron_barrier_eV": 0.07, "hole_barrier_eV": 0.07, "interface_dipole_eV": 0.07}, "definitions": {"electron_barrier_eV": "The substrate's conduction edge less the Fermi level.", "hole_barrier_eV": "The Fermi level less the substrate's valence edge.", "work_of_separation_J_per_m2": "The energy to part the interface into two relaxed slabs, with the film still strained.", "shortest_distance_across_A": "The shortest distance between an atom of the substrate and one of the film.", "interface_dipole_eV": "How far joining raises the film's levels against the substrate's, from where a common vacuum level puts them.", "standard_errors": "Rough allowances for tied endings, a field in a slab, charge in r²SCAN's bands or a semimetal's gap on the k-mesh. They aren't statistical, and leave out the method's own error."}, "search": ["the learned potential PET-MAD, with D3's dispersion, relaxed 32 placings, and has a work of separation of 0.36 J/m² for this one", "AgTaF₆ ends, before relaxing and in one cell of its face, in F₂, F₂ at 0.7 Å, F₂ at 1.3 Å, Ag₂Ta₂ at 1.6 Å (the cut goes through a plane of F₄, and leaves it partly filled, with F₂)", "Bi ends, before relaxing and in one cell of its face, in Bi₂, Bi₂ at 3.4 Å"], "other_endings": [], "bonding": "shortest distance across 2.91 Å (Bi–Ag, the film's atom first); contacts within 1.17 times their covalent radii and 0.7 Å of both atoms' shortest: Bi–Ag 6.0 per nm² at 2.91–3.04 Å", "structure": {"cell_A": [[4.951, 0.0, 0.0], [0.0, 13.568, 0.0], [0.0, 0.0, 46.08]], "symbols": "F F F F F F Ag Ag Ta Ta F F F F F F F F F F F F Ag Ag Ta Ta F F F F F F F F F F F F Ag Ag Ta Ta F F F F F F F F F F F F Ag Ag Ta Ta F F F F F F F F F F F F Ag Ag Ta Ta F F F F F F F F F F F F Ag Ag Ta Ta F F F F F F Bi Bi Bi Bi Bi Bi Bi Bi Bi Bi Bi Bi Bi Bi Bi Bi Bi Bi Bi Bi Bi Bi Bi Bi", "substrate_atoms": 96, "positions_from_the_learned_potential_A": [[3.42, 0.68, 7.11], [1.53, 7.42, 7.1], [3.65, 5.95, 8.09], [1.32, 12.75, 8.09], [3.52, 8.76, 8.26], [1.43, 1.98, 8.29], [0.07, 3.77, 9.06], [4.86, 10.54, 9.08], [2.42, 7.25, 8.73], [2.53, 0.47, 8.74], [1.27, 5.82, 9.26], [3.7, 12.61, 9.26], [1.17, 8.45, 9.58], [3.79, 1.66, 9.61], [1.62, 0.42, 10.44], [3.34, 7.22, 10.42], [3.35, 4.4, 10.63], [1.6, 11.18, 10.63], [3.87, 9.95, 11.38], [1.07, 3.18, 11.38], [3.44, 12.54, 12.02], [1.52, 5.77, 12.03], [4.87, 7.54, 12.16], [0.06, 0.76, 12.15], [2.49, 10.92, 12.3], [2.46, 4.14, 12.3], [1.54, 9.29, 12.54], [3.41, 2.51, 12.53], [1.12, 11.87, 13.22], [3.83, 5.08, 13.22], [1.52, 3.88, 13.93], [3.44, 10.66, 13.93], [3.44, 7.92, 14.05], [1.52, 1.14, 14.05], [3.83, 13.5, 14.76], [1.12, 6.72, 14.76], [3.44, 2.54, 15.36], [1.52, 9.32, 15.36], [0.0, 11.1, 15.68], [0.0, 4.32, 15.68], [2.48, 0.92, 15.68], [2.48, 7.71, 15.68], [1.52, 12.88, 16.0], [3.44, 6.09, 16.0], [1.12, 1.91, 16.61], [3.83, 8.7, 16.61], [1.52, 7.49, 17.32], [3.44, 0.71, 17.32], [3.44, 11.54, 17.43], [1.52, 4.75, 17.43], [3.83, 3.55, 18.14], [1.12, 10.33, 18.14], [3.44, 6.15, 18.75], [1.52, 12.94, 18.75], [0.0, 1.14, 19.07], [0.0, 7.93, 19.07], [2.48, 4.54, 19.07], [2.48, 11.32, 19.07], [1.52, 2.92, 19.39], [3.44, 9.7, 19.39], [1.12, 5.52, 19.99], [3.83, 12.31, 19.99], [1.52, 11.11, 20.7], [3.44, 4.32, 20.7], [3.44, 1.58, 20.82], [1.52, 8.36, 20.82], [3.83, 7.16, 21.53], [1.12, 0.38, 21.53], [3.64, 9.76, 21.97], [1.32, 2.97, 21.97], [0.04, 4.97, 22.32], [4.91, 11.75, 22.32], [2.55, 8.27, 22.45], [2.41, 1.49, 22.45], [1.56, 6.69, 22.9], [3.39, 13.47, 22.9], [1.28, 9.44, 23.24], [3.68, 2.65, 23.24], [1.5, 1.33, 24.1], [3.45, 8.11, 24.1], [3.59, 5.4, 24.31], [1.35, 12.19, 24.32], [3.75, 10.95, 24.52], [1.19, 4.17, 24.53], [3.61, 13.42, 25.67], [1.35, 6.63, 25.67], [0.15, 8.09, 27.15], [4.79, 1.32, 27.16], [2.57, 11.8, 25.69], [2.39, 5.01, 25.69], [1.58, 10.25, 26.2], [3.38, 3.45, 26.18], [1.43, 12.84, 26.9], [3.54, 6.04, 26.89], [1.27, 4.51, 27.19], [3.69, 11.3, 27.18], [4.01, 4.47, 38.98], [1.09, 6.73, 38.97], [1.47, 6.73, 35.92], [3.54, 4.47, 35.93], [3.92, 8.95, 32.42], [1.03, 6.71, 32.48], [1.48, 6.64, 29.46], [3.61, 4.47, 29.45], [4.01, 9.0, 38.98], [1.09, 11.26, 38.97], [1.47, 11.25, 35.92], [3.54, 8.99, 35.93], [3.93, 13.49, 32.48], [1.04, 11.21, 32.46], [1.35, 11.25, 29.45], [3.42, 9.0, 29.37], [4.01, 13.52, 38.98], [1.09, 2.21, 38.97], [1.47, 2.21, 35.92], [3.54, 13.52, 35.93], [3.92, 4.42, 32.47], [1.04, 2.17, 32.41], [1.54, 2.21, 29.37], [3.48, 13.42, 29.46]], "relaxed_positions_A": [[3.42, 0.68, 7.11], [1.53, 7.42, 7.1], [3.65, 5.95, 8.09], [1.32, 12.75, 8.09], [3.52, 8.76, 8.26], [1.43, 1.98, 8.29], [0.07, 3.77, 9.06], [4.86, 10.54, 9.08], [2.42, 7.25, 8.73], [2.53, 0.47, 8.74], [1.27, 5.82, 9.26], [3.7, 12.61, 9.26], [1.17, 8.45, 9.58], [3.79, 1.66, 9.61], [1.62, 0.42, 10.44], [3.34, 7.22, 10.42], [3.35, 4.4, 10.63], [1.6, 11.18, 10.63], [3.87, 9.95, 11.38], [1.07, 3.18, 11.38], [3.44, 12.54, 12.02], [1.52, 5.77, 12.03], [4.87, 7.54, 12.16], [0.06, 0.76, 12.15], [2.49, 10.92, 12.3], [2.46, 4.14, 12.3], [1.54, 9.29, 12.54], [3.41, 2.51, 12.53], [1.12, 11.87, 13.22], [3.83, 5.08, 13.22], [1.52, 3.88, 13.93], [3.44, 10.66, 13.93], [3.44, 7.92, 14.05], [1.52, 1.14, 14.05], [3.83, 13.5, 14.76], [1.12, 6.72, 14.76], [3.44, 2.54, 15.36], [1.52, 9.32, 15.36], [0.0, 11.1, 15.68], [0.0, 4.32, 15.68], [2.48, 0.92, 15.68], [2.48, 7.71, 15.68], [1.52, 12.88, 16.0], [3.44, 6.09, 16.0], [1.12, 1.91, 16.61], [3.83, 8.7, 16.61], [1.52, 7.49, 17.32], [3.44, 0.71, 17.32], [3.44, 11.54, 17.43], [1.52, 4.75, 17.43], [3.83, 3.55, 18.14], [1.12, 10.33, 18.14], [3.44, 6.15, 18.75], [1.52, 12.94, 18.75], [0.0, 1.14, 19.07], [0.0, 7.93, 19.07], [2.48, 4.54, 19.07], [2.48, 11.32, 19.07], [1.52, 2.92, 19.39], [3.44, 9.7, 19.39], [1.12, 5.52, 19.99], [3.83, 12.31, 19.99], [1.52, 11.11, 20.7], [3.44, 4.32, 20.7], [3.44, 1.58, 20.82], [1.52, 8.36, 20.82], [3.83, 7.16, 21.53], [1.12, 0.38, 21.53], [3.64, 9.76, 21.97], [1.32, 2.97, 21.97], [0.04, 4.97, 22.31], [4.92, 11.76, 22.32], [2.55, 8.28, 22.44], [2.4, 1.49, 22.44], [1.55, 6.71, 22.91], [3.39, 13.48, 22.91], [1.29, 9.46, 23.24], [3.66, 2.66, 23.24], [1.5, 1.33, 24.1], [3.46, 8.12, 24.09], [3.6, 5.41, 24.29], [1.34, 12.2, 24.3], [3.73, 10.97, 24.5], [1.21, 4.18, 24.5], [3.59, 13.44, 25.66], [1.37, 6.65, 25.67], [0.18, 8.11, 27.15], [4.77, 1.34, 27.16], [2.56, 11.82, 25.68], [2.4, 5.02, 25.68], [1.58, 10.25, 26.19], [3.37, 3.46, 26.18], [1.41, 12.83, 26.89], [3.55, 6.04, 26.88], [1.26, 4.53, 27.17], [3.7, 11.32, 27.16], [3.98, 4.41, 38.93], [1.06, 6.67, 38.91], [1.44, 6.66, 35.87], [3.5, 4.4, 35.87], [3.92, 8.95, 32.39], [1.04, 6.7, 32.47], [1.49, 6.61, 29.45], [3.64, 4.45, 29.46], [3.98, 8.93, 38.93], [1.06, 11.19, 38.91], [1.44, 11.19, 35.87], [3.5, 8.93, 35.87], [3.93, 13.48, 32.48], [1.04, 11.2, 32.47], [1.33, 11.23, 29.45], [3.39, 8.98, 29.32], [3.98, 13.45, 38.93], [1.06, 2.14, 38.91], [1.44, 2.14, 35.87], [3.5, 13.45, 35.87], [3.92, 4.41, 32.47], [1.05, 2.16, 32.38], [1.58, 2.2, 29.31], [3.47, 13.4, 29.45]], "largest_force_eV_per_A": 0.054}, "notes_on_the_results": {"warnings": ["AgTaF₆'s bare levels, and so the dipole, are those of its partly filled plane, and may be far from a real surface's. So may the line-up, where the crystals hardly bond.", "Bi has few states at its Fermi level, which its faces, strain or doping can therefore move, and it's calculated without spin–orbit coupling. On this k-mesh its slab shows a gap of 0.14 eV, within which that level is unsure, and the standard errors allow half of it.", "The joined cell has rearranged, moving an atom of Ag in AgTaF₆ by 1.4 Å, and another search could end elsewhere."]}, "run_times": ["structure search with the learned potential PET-MAD and D3 (120 atoms): 322 s on 16 vCPUs (Intel Xeon).", "r²SCAN+rVV10 potentials and edges of a bulk crystal in our DFT code (16 atoms): 7 s on 16 vCPUs (AMD EPYC).", "HSE06 band edges of a bulk crystal in our DFT code (16 atoms): 9 s on 16 vCPUs (AMD EPYC).", "r²SCAN+rVV10 relaxation of a slab in our DFT code, 3 runs (24 to 120 atoms): 19 to 151 s each on 16 vCPUs (AMD EPYC).", "r²SCAN+rVV10 single point of a slab in our DFT code (120 atoms): 280 s on 60 vCPUs (Intel Xeon).", "r²SCAN+rVV10 single point of a slab in our DFT code, 2 runs (24 to 96 atoms): 74 to 370 s each on 16 vCPUs (Intel Xeon)."]}